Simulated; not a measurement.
{"material": "P2₁/c La₂SiO₅(010) on F-43m InSb(110)", "family": "junctions of semiconductors and insulators", "design": {"substrate": "InSb", "film": "La2SiO5", "fit": 1}, "method": "One abrupt interface between two stoichiometric slabs in vacuum, at 0 K, with the film strained to the substrate. Indices are on the axes of each space group's standard setting. Each crystal was relaxed beforehand in r²SCAN+rVV10 in VASP. The learned potential PET-MAD ranked its faces and endings, and with D3 chose the arrangement, and but for magnetic metals and some other magnets set the film's thinning and inner displacements and each slab's far face, which DFT holds as they are. r²SCAN+rVV10 in our DFT code (PAW, 480 eV, dipole correction) relaxed up to 6 Å on each side of the interface, and the same atoms of each slab alone, for up to three pairs of endings. The values are those of the pair with the highest work of separation less the cost of its two cuts, which is the potential's less what the bare slabs gain in DFT. Band edges are those of the unstrained bulk crystals in HSE06, plus any spin–orbit shift from r²SCAN in VASP, lined up by the atoms' potentials in each slab's middle, and followed to the interface along any field there.", "check_against_measurements": {"summary": "The valence offsets were compared with published measurements on 103 pairs, whatever face was measured, and the conduction offsets on 40, many of them derived from measured gaps. They were 0.91 and 0.93 eV off (root mean square). Half of the valence offsets were within 0.38 eV, but 19 missed by over 1 eV, and the worst by 3.9 eV. Sorted afterwards, those with a face that is said to be made neutral by a partly filled plane, or with a warning of a field, did no better than predicting no change, and those with a gap of over 6 eV were about 1.2 eV off. The work and the dipole are unchecked. About a fifth of the library was added after this comparison: most of its magnets, ordered alloys and semimetals, every crystal of over 24 atoms, and those with Pr, Nd or a noble gas.", "properties": {"valence offset": {"bar": "missed, with a mean error in a change of 0.92 eV, against a bar of 0.35 and 1.76 for predicting no change", "least_change_taken_as_resolved": "0.95 eV"}, "conduction offset": {"bar": "missed, with a mean error in a change of 0.70 eV, against a bar of 0.35 and 1.42 for predicting no change", "least_change_taken_as_resolved": "0.95 eV"}}}, "known_limit": "Our DFT code often warns that a k-mesh, which is shifted off Γ, lacks the crystal's symmetry. For 107 bulk crystals with that warning, the HSE06 gaps were within 0.1 eV of VASP's. Its effect on the slabs is untested.", "warnings": ["Only those faces of La₂SiO₅ that have small cells were tried, so it may have one of lower energy.", "Nothing tests how far the two crystals would react in time, or whether this interface could be grown. Other faces, endings or oxygen contents can give very different values."], "caution": "Some of these results are doubtful; see the notes after them.", "substrate": {"formula": "InSb", "space_group": "F-43m", "lattice_lengths_A": [6.528, 6.528, 6.528], "face": "(110)", "cells_in_the_ending": 1, "outer_planes_before_relaxing": "InSb, InSb at 2.3 Å", "on_the_relaxed_bare_face": "each element's outermost atom lies at a depth of 0.0 Å for Sb and 0.8 Å for In", "hse06_gap_eV": 0.09, "r2scan_rvv10_gap_without_spin_orbit_coupling_eV": 0.09, "spin_orbit_coupling_included": true, "bare_ionisation_energy_eV": 4.59, "bare_electron_affinity_eV": 4.5}, "film": {"formula": "La2SiO5", "space_group": "P2_1/c", "lattice_lengths_A": [9.279, 7.502, 7.012], "face": "(010)", "cells_in_the_ending": 1, "outer_planes_before_relaxing": "O, La₂O₂ at 0.8 Å, SiO at 1.3 Å, O at 1.6 Å", "on_the_relaxed_bare_face": "each element's outermost atom lies at a depth of 0.0 Å for O, 0.9 Å for La and 1.2 Å for Si", "note": "The lattice lengths are the unstrained crystal's, and the bare levels the strained film's.", "hse06_gap_eV": 6.24, "r2scan_rvv10_gap_without_spin_orbit_coupling_eV": 5.07, "spin_orbit_coupling_included": true, "bare_ionisation_energy_eV": 6.89, "bare_electron_affinity_eV": 0.65}, "fit": "2 cells of La₂SiO₅(010) on 4 of InSb(110), with [100] along [1-10], in 120.5 Å² and 240 atoms; the film is strained by −0.3% and −2.0% in the plane and +1.7% along its normal", "values": {"valence_offset_eV": -3.63, "conduction_offset_eV": 2.52, "work_of_separation_J_per_m2": 0.74, "shortest_distance_across_A": 2.19, "interface_dipole_eV": -1.33, "alignment": "straddling (type I), with the lower conduction edge in InSb and the higher valence edge in InSb"}, "standard_errors": {}, "definitions": {"valence_offset_eV": "The film's valence edge less the substrate's.", "conduction_offset_eV": "The film's conduction edge less the substrate's.", "work_of_separation_J_per_m2": "The energy to part the interface into two relaxed slabs, with the film still strained.", "shortest_distance_across_A": "The shortest distance between an atom of the substrate and one of the film.", "interface_dipole_eV": "How far joining raises the film's levels against the substrate's, from where a common vacuum level puts them."}, "search": ["the learned potential PET-MAD, with D3's dispersion, relaxed 32 placings, and has a work of separation of 0.73 J/m² for this one", "InSb ends, before relaxing and in one cell of its face, in InSb, InSb at 2.3 Å", "La₂SiO₅ ends, before relaxing and in one cell of its face, in O, La₂O₂ at 0.8 Å, SiO at 1.3 Å, O at 1.6 Å"], "other_endings": [], "bonding": "shortest distance across 2.19 Å (O–In, the film's atom first); contacts within 1.17 times their covalent radii and 0.7 Å of both atoms' shortest: O–In 4.1 per nm² at 2.19–2.38 Å, La–Sb 4.1 per nm² at 3.25–3.90 Å", "structure": {"cell_A": [[-9.231, 0.0, 0.0], [-4.616, -13.055, 0.0], [0.0, 0.0, 56.0]], "symbols": "In Sb In Sb In Sb In Sb In Sb In Sb In Sb In Sb In Sb In Sb In Sb In Sb In Sb In Sb In Sb In Sb In Sb In Sb In Sb In Sb In Sb In Sb In Sb In Sb In Sb In Sb In Sb In Sb In Sb In Sb In Sb In Sb In Sb In Sb In Sb In Sb In Sb In Sb In Sb In Sb O La O O La Si O O O O Si La O O La O O La O O La Si O O O O Si La O O La O O La O O La Si O O O O Si La O O La O O La O O La Si O O O O Si La O O La O O La O O La Si O O O O Si La O O La O O La O O La Si O O O O Si La O O La O O La O O La Si O O O O Si La O O La O O La O O La Si O O O O Si La O O La O O La O O La Si O O O O Si La O O La O O La O O La Si O O O O Si La O O La O", "substrate_atoms": 80, "positions_from_the_learned_potential_A": [[-6.93, -2.79, 8.27], [-9.23, -1.43, 7.45], [-9.22, -6.58, 9.96], [-6.92, -4.94, 10.05], [-6.92, -3.26, 12.32], [-9.23, -1.63, 12.32], [-9.23, -6.53, 14.63], [-6.92, -4.9, 14.63], [-6.92, -3.26, 16.94], [-9.23, -1.63, 16.94], [-9.23, -6.53, 19.25], [-6.92, -4.9, 19.25], [-6.92, -3.26, 21.56], [-9.23, -1.63, 21.56], [-9.23, -6.53, 23.86], [-6.92, -4.9, 23.86], [-6.99, -3.35, 26.24], [-9.25, -1.68, 26.16], [-9.66, -6.32, 28.4], [-7.07, -4.97, 28.58], [-2.31, -2.79, 8.27], [-4.62, -1.43, 7.45], [-4.61, -6.58, 9.96], [-2.3, -4.94, 10.05], [-2.31, -3.26, 12.32], [-4.62, -1.63, 12.32], [-4.62, -6.53, 14.63], [-2.31, -4.9, 14.63], [-2.31, -3.26, 16.94], [-4.62, -1.63, 16.94], [-4.62, -6.53, 19.25], [-2.31, -4.9, 19.25], [-2.31, -3.26, 21.56], [-4.62, -1.63, 21.56], [-4.62, -6.53, 23.86], [-2.31, -4.9, 23.86], [-2.36, -3.25, 26.16], [-4.66, -1.65, 26.19], [-4.6, -6.42, 28.14], [-2.6, -4.52, 28.67], [-6.93, -9.32, 8.27], [-9.23, -7.96, 7.45], [-4.61, -0.06, 9.96], [-6.92, -11.47, 10.05], [-6.92, -9.79, 12.32], [-9.23, -8.16, 12.32], [-4.62, 0.0, 14.63], [-6.92, -11.42, 14.63], [-6.92, -9.79, 16.94], [-9.23, -8.16, 16.94], [-4.62, 0.0, 19.25], [-6.92, -11.42, 19.25], [-6.92, -9.79, 21.56], [-9.23, -8.16, 21.56], [-4.62, 0.0, 23.86], [-6.92, -11.42, 23.86], [-6.91, -9.78, 26.17], [-9.26, -8.13, 26.22], [-8.92, -12.73, 28.21], [-6.59, -11.22, 28.54], [-11.54, -9.32, 8.27], [-4.62, -7.96, 7.45], [-9.22, -0.06, 9.96], [-11.53, -11.47, 10.05], [-11.54, -9.79, 12.32], [-4.62, -8.16, 12.32], [0.0, 0.0, 14.63], [-11.54, -11.42, 14.63], [-11.54, -9.79, 16.94], [-4.62, -8.16, 16.94], [0.0, 0.0, 19.25], [-11.54, -11.42, 19.25], [-11.54, -9.79, 21.56], [-4.62, -8.16, 21.56], [0.0, 0.0, 23.86], [-11.54, -11.42, 23.86], [-11.48, -9.85, 26.14], [-4.56, -8.23, 26.04], [-9.08, -0.1, 28.49], [-11.42, -11.45, 28.36], [-11.1, -6.42, 48.55], [-3.11, -4.72, 47.52], [-6.25, -0.64, 47.75], [-5.28, -3.87, 47.74], [-6.76, -5.59, 47.68], [-10.1, -6.84, 47.38], [-4.61, -6.48, 47.33], [-2.26, -2.57, 46.94], [-10.17, -5.54, 46.35], [-8.2, -1.56, 46.35], [-2.5, -1.13, 46.23], [-5.91, -2.45, 46.0], [-7.44, -4.4, 45.87], [-6.37, -7.35, 45.8], [-9.65, -3.35, 45.49], [-1.53, -1.07, 44.94], [-2.77, -4.41, 44.84], [-10.84, -6.66, 44.15], [-5.25, -3.93, 43.97], [-6.33, -1.06, 43.96], [-7.0, -5.81, 43.93], [-3.72, -4.3, 43.55], [-9.36, -4.88, 43.5], [-9.08, -2.35, 43.22], [-3.62, -5.69, 42.7], [-3.29, -3.17, 42.43], [-8.99, -3.74, 42.38], [-5.64, -2.28, 42.03], [-6.35, -6.98, 41.98], [-7.45, -4.13, 41.97], [-1.8, -1.37, 41.77], [-9.94, -3.62, 41.09], [-11.1, -6.88, 41.03], [-2.96, -4.63, 40.36], [-6.3, -0.86, 40.16], [-5.2, -3.72, 40.14], [-6.8, -5.55, 40.1], [-10.14, -7.01, 39.74], [-4.44, -6.43, 39.69], [-2.46, -2.43, 39.43], [-10.21, -5.62, 38.88], [-8.22, -1.62, 38.62], [-2.53, -1.04, 38.57], [-5.87, -2.5, 38.22], [-7.47, -4.33, 38.17], [-6.37, -7.18, 38.16], [-9.71, -3.42, 37.96], [-1.57, -1.17, 37.28], [-2.73, -4.43, 37.22], [-10.86, -6.68, 36.54], [-5.21, -3.92, 36.34], [-6.32, -1.06, 36.33], [-7.02, -5.77, 36.28], [-3.68, -4.3, 35.93], [-9.38, -4.88, 35.88], [-9.05, -2.36, 35.62], [-3.48, -5.7, 35.04], [-3.34, -3.16, 34.8], [-8.99, -3.74, 34.77], [-5.72, -2.27, 34.29], [-6.4, -6.97, 34.35], [-7.44, -4.12, 34.41], [-1.87, -1.39, 34.1], [-10.02, -3.6, 33.55], [-11.37, -7.37, 32.53], [-2.97, -4.68, 32.69], [-6.35, -0.74, 32.32], [-5.0, -3.62, 32.44], [-6.94, -5.51, 32.42], [-10.04, -6.91, 31.72], [-4.66, -6.37, 32.16], [-2.48, -2.39, 31.79], [-10.02, -5.32, 31.5], [-7.86, -1.17, 30.25], [-2.54, -1.01, 30.89], [-5.76, -2.52, 30.54], [-7.48, -3.45, 31.65], [-6.55, -7.28, 30.7], [-9.47, -3.07, 30.86], [-1.34, -1.14, 29.83], [-13.41, -12.95, 48.55], [-5.42, -11.25, 47.52], [-8.56, -7.17, 47.75], [-7.58, -10.4, 47.74], [-9.07, -12.12, 47.68], [-7.79, -0.31, 47.38], [-6.91, -13.01, 47.33], [-4.57, -9.1, 46.94], [-12.48, -12.07, 46.35], [-10.51, -8.08, 46.35], [-4.81, -7.66, 46.23], [-8.21, -8.98, 46.0], [-9.75, -10.93, 45.87], [-4.06, -0.83, 45.8], [-11.96, -9.88, 45.49], [-3.84, -7.6, 44.94], [-5.08, -10.94, 44.84], [-8.53, -0.13, 44.15], [-7.56, -10.46, 43.97], [-8.63, -7.59, 43.96], [-9.31, -12.34, 43.93], [-6.03, -10.83, 43.55], [-11.66, -11.4, 43.5], [-11.39, -8.88, 43.22], [-5.92, -12.22, 42.7], [-5.6, -9.7, 42.43], [-11.3, -10.27, 42.38], [-7.95, -8.81, 42.03], [-4.04, -0.46, 41.98], [-9.76, -10.65, 41.97], [-4.11, -7.89, 41.77], [-12.25, -10.14, 41.09], [-8.79, -0.35, 41.03], [-5.27, -11.16, 40.36], [-8.61, -7.39, 40.16], [-7.5, -10.25, 40.14], [-9.1, -12.07, 40.1], [-7.84, -0.48, 39.74], [-6.75, -12.96, 39.69], [-4.77, -8.95, 39.43], [-12.52, -12.15, 38.88], [-10.53, -8.14, 38.62], [-4.83, -7.57, 38.57], [-8.18, -9.03, 38.22], [-9.78, -10.86, 38.17], [-4.06, -0.66, 38.16], [-12.02, -9.94, 37.96], [-3.88, -7.69, 37.28], [-5.03, -10.96, 37.22], [-8.56, -0.15, 36.54], [-7.52, -10.45, 36.34], [-8.63, -7.59, 36.33], [-9.33, -12.29, 36.28], [-5.99, -10.83, 35.93], [-11.69, -11.41, 35.88], [-11.36, -8.89, 35.62], [-5.82, -12.23, 35.05], [-5.62, -9.69, 34.82], [-11.29, -10.27, 34.77], [-7.99, -8.8, 34.35], [-4.1, -0.47, 34.33], [-9.76, -10.64, 34.36], [-4.19, -7.89, 34.17], [-12.29, -10.14, 33.53], [-9.03, -0.78, 32.69], [-5.32, -11.23, 32.75], [-8.69, -7.4, 32.5], [-7.42, -10.22, 32.52], [-9.18, -12.06, 32.41], [-7.83, -0.34, 31.68], [-6.96, -12.91, 32.04], [-4.84, -8.94, 31.93], [-12.62, -11.81, 31.4], [-9.97, -7.63, 30.22], [-5.02, -7.55, 31.08], [-8.01, -9.1, 30.55], [-9.81, -10.31, 31.16], [-4.05, -0.75, 30.29], [-11.83, -9.51, 30.93], [-4.03, -7.67, 29.82]], "relaxed_positions_A": [[-6.93, -2.79, 8.27], [-9.23, -1.43, 7.45], [-9.22, -6.58, 9.96], [-6.92, -4.94, 10.05], [-6.92, -3.26, 12.32], [-9.23, -1.63, 12.32], [-9.23, -6.53, 14.63], [-6.92, -4.9, 14.63], [-6.92, -3.26, 16.94], [-9.23, -1.63, 16.94], [-9.23, -6.53, 19.25], [-6.92, -4.9, 19.25], [-6.92, -3.26, 21.56], [-9.23, -1.63, 21.56], [-9.23, -6.53, 23.86], [-6.92, -4.9, 23.86], [-6.96, -3.32, 26.21], [-9.24, -1.66, 26.19], [-9.62, -6.3, 28.42], [-7.04, -4.93, 28.54], [-2.31, -2.79, 8.27], [-4.62, -1.43, 7.45], [-4.61, -6.58, 9.96], [-2.3, -4.94, 10.05], [-2.31, -3.26, 12.32], [-4.62, -1.63, 12.32], [-4.62, -6.53, 14.63], [-2.31, -4.9, 14.63], [-2.31, -3.26, 16.94], [-4.62, -1.63, 16.94], [-4.62, -6.53, 19.25], [-2.31, -4.9, 19.25], [-2.31, -3.26, 21.56], [-4.62, -1.63, 21.56], [-4.62, -6.53, 23.86], [-2.31, -4.9, 23.86], [-2.32, -3.26, 26.16], [-4.62, -1.64, 26.21], [-4.6, -6.4, 28.15], [-2.57, -4.55, 28.65], [-6.93, -9.32, 8.27], [-9.23, -7.96, 7.45], [-4.61, -0.06, 9.96], [-6.92, -11.47, 10.05], [-6.92, -9.79, 12.32], [-9.23, -8.16, 12.32], [-4.62, 0.0, 14.63], [-6.92, -11.42, 14.63], [-6.92, -9.79, 16.94], [-9.23, -8.16, 16.94], [-4.62, 0.0, 19.25], [-6.92, -11.42, 19.25], [-6.92, -9.79, 21.56], [-9.23, -8.16, 21.56], [-4.62, 0.0, 23.86], [-6.92, -11.42, 23.86], [-6.9, -9.76, 26.17], [-9.25, -8.12, 26.24], [-8.89, -12.72, 28.24], [-6.56, -11.2, 28.55], [-11.54, -9.32, 8.27], [-4.62, -7.96, 7.45], [-9.22, -0.06, 9.96], [-11.53, -11.47, 10.05], [-11.54, -9.79, 12.32], [-4.62, -8.16, 12.32], [0.0, 0.0, 14.63], [-11.54, -11.42, 14.63], [-11.54, -9.79, 16.94], [-4.62, -8.16, 16.94], [0.0, 0.0, 19.25], [-11.54, -11.42, 19.25], [-11.54, -9.79, 21.56], [-4.62, -8.16, 21.56], [0.0, 0.0, 23.86], [-11.54, -11.42, 23.86], [-11.47, -9.85, 26.15], [-4.55, -8.23, 26.06], [-9.07, -0.08, 28.54], [-11.4, -11.45, 28.38], [-11.11, -6.42, 48.59], [-3.13, -4.71, 47.57], [-6.26, -0.63, 47.79], [-5.29, -3.86, 47.79], [-6.78, -5.58, 47.73], [-10.11, -6.83, 47.43], [-4.62, -6.47, 47.37], [-2.28, -2.57, 46.99], [-10.18, -5.53, 46.39], [-8.22, -1.55, 46.39], [-2.51, -1.12, 46.28], [-5.92, -2.44, 46.05], [-7.46, -4.4, 45.92], [-6.38, -7.35, 45.84], [-9.67, -3.34, 45.54], [-1.54, -1.06, 44.99], [-2.79, -4.4, 44.89], [-10.85, -6.65, 44.2], [-5.26, -3.93, 44.01], [-6.34, -1.05, 44.01], [-7.02, -5.8, 43.97], [-3.73, -4.29, 43.6], [-9.37, -4.87, 43.54], [-9.09, -2.34, 43.27], [-3.63, -5.68, 42.75], [-3.3, -3.16, 42.48], [-9.0, -3.74, 42.43], [-5.66, -2.28, 42.07], [-6.36, -6.98, 42.03], [-7.47, -4.12, 42.02], [-1.82, -1.36, 41.81], [-9.95, -3.61, 41.14], [-11.11, -6.87, 41.07], [-2.97, -4.62, 40.4], [-6.32, -0.85, 40.2], [-5.21, -3.71, 40.19], [-6.81, -5.54, 40.14], [-10.16, -7.0, 39.79], [-4.46, -6.42, 39.74], [-2.48, -2.42, 39.47], [-10.22, -5.61, 38.93], [-8.24, -1.61, 38.66], [-2.54, -1.03, 38.61], [-5.88, -2.49, 38.26], [-7.49, -4.32, 38.21], [-6.38, -7.18, 38.2], [-9.72, -3.41, 38.0], [-1.59, -1.16, 37.33], [-2.74, -4.42, 37.26], [-10.88, -6.67, 36.59], [-5.23, -3.91, 36.39], [-6.33, -1.06, 36.38], [-7.04, -5.76, 36.33], [-3.69, -4.29, 35.98], [-9.39, -4.87, 35.92], [-9.07, -2.35, 35.66], [-3.49, -5.69, 35.09], [-3.36, -3.16, 34.84], [-9.0, -3.73, 34.81], [-5.72, -2.27, 34.34], [-6.41, -6.96, 34.4], [-7.46, -4.11, 34.45], [-1.88, -1.38, 34.15], [-10.03, -3.59, 33.59], [-11.38, -7.35, 32.57], [-2.98, -4.67, 32.75], [-6.36, -0.72, 32.37], [-5.01, -3.63, 32.48], [-6.95, -5.52, 32.47], [-10.06, -6.9, 31.76], [-4.66, -6.37, 32.18], [-2.51, -2.38, 31.83], [-10.03, -5.31, 31.55], [-7.87, -1.16, 30.29], [-2.55, -0.99, 30.94], [-5.76, -2.51, 30.59], [-7.49, -3.46, 31.69], [-6.55, -7.25, 30.7], [-9.48, -3.05, 30.93], [-1.36, -1.12, 29.87], [-13.42, -12.94, 48.59], [-5.43, -11.24, 47.57], [-8.57, -7.16, 47.79], [-7.6, -10.39, 47.79], [-9.09, -12.11, 47.73], [-7.8, -0.3, 47.43], [-6.93, -13.0, 47.37], [-4.58, -9.09, 46.99], [-12.49, -12.06, 46.39], [-10.52, -8.08, 46.39], [-4.82, -7.65, 46.28], [-8.23, -8.97, 46.05], [-9.77, -10.92, 45.92], [-4.07, -0.82, 45.84], [-11.98, -9.87, 45.54], [-3.85, -7.59, 44.99], [-5.09, -10.93, 44.89], [-8.55, -0.13, 44.2], [-7.57, -10.45, 44.01], [-8.65, -7.58, 44.01], [-9.32, -12.33, 43.97], [-6.04, -10.82, 43.6], [-11.68, -11.4, 43.54], [-11.4, -8.87, 43.27], [-5.94, -12.21, 42.75], [-5.61, -9.69, 42.48], [-11.31, -10.26, 42.43], [-7.97, -8.8, 42.07], [-4.05, -0.45, 42.03], [-9.77, -10.64, 42.02], [-4.13, -7.89, 41.81], [-12.26, -10.14, 41.14], [-8.8, -0.35, 41.07], [-5.28, -11.15, 40.4], [-8.62, -7.38, 40.2], [-7.52, -10.24, 40.19], [-9.12, -12.07, 40.14], [-7.85, -0.47, 39.79], [-6.77, -12.95, 39.74], [-4.79, -8.95, 39.47], [-12.53, -12.14, 38.93], [-10.55, -8.14, 38.66], [-4.85, -7.56, 38.61], [-8.19, -9.02, 38.26], [-9.8, -10.85, 38.21], [-4.08, -0.65, 38.2], [-12.03, -9.94, 38.0], [-3.9, -7.69, 37.33], [-5.05, -10.95, 37.26], [-8.57, -0.14, 36.59], [-7.54, -10.44, 36.39], [-8.64, -7.58, 36.38], [-9.35, -12.29, 36.33], [-6.0, -10.82, 35.98], [-11.7, -11.4, 35.92], [-11.38, -8.88, 35.66], [-5.83, -12.22, 35.1], [-5.64, -9.68, 34.86], [-11.3, -10.26, 34.81], [-7.99, -8.8, 34.4], [-4.12, -0.46, 34.38], [-9.77, -10.63, 34.4], [-4.19, -7.89, 34.19], [-12.31, -10.13, 33.56], [-9.04, -0.78, 32.74], [-5.32, -11.22, 32.8], [-8.7, -7.39, 32.54], [-7.44, -10.21, 32.56], [-9.18, -12.06, 32.45], [-7.84, -0.33, 31.73], [-6.96, -12.91, 32.1], [-4.86, -8.93, 31.94], [-12.64, -11.8, 31.44], [-9.98, -7.63, 30.26], [-5.02, -7.54, 31.1], [-8.02, -9.09, 30.61], [-9.82, -10.31, 31.2], [-4.05, -0.72, 30.32], [-11.84, -9.49, 30.95], [-4.03, -7.66, 29.84]], "largest_force_eV_per_A": 0.017}, "notes_on_the_results": {"warnings": ["r²SCAN inverts InSb's bands, at least with spin–orbit coupling, so its shifts are those of its p and s levels at Γ, which were told apart once beforehand. Its edges are less sure for that.", "The joined cell has rearranged, moving an atom of O in La₂SiO₅ by 1.4 Å, and another search could end elsewhere."]}, "run_times": ["structure search with the learned potential PET-MAD and D3 (240 atoms): 703 s on 16 vCPUs (AMD EPYC).", "r²SCAN+rVV10 potentials and edges of a bulk crystal in our DFT code, 2 runs (2 to 32 atoms): 5 to 19 s each on 16 vCPUs (AMD EPYC, Intel Xeon).", "HSE06 band edges of a bulk crystal in our DFT code (2 atoms): 6 s on 16 vCPUs (AMD EPYC).", "HSE06 band edges of a bulk crystal in our DFT code (32 atoms): 12 s on 60 vCPUs (AMD EPYC).", "r²SCAN+rVV10 relaxation of a slab in our DFT code, 3 runs (80 to 240 atoms): 126 to 1,183 s each on 16 vCPUs (Intel Xeon).", "r²SCAN+rVV10 single point of a slab in our DFT code (240 atoms): 232 s on 60 vCPUs (Intel Xeon).", "r²SCAN+rVV10 single point of a slab in our DFT code, 2 runs (80 to 160 atoms): 67 to 260 s each on 16 vCPUs (AMD EPYC, Intel Xeon)."]}